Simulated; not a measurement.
{"series": "Pairs of Ti on a site of Si with a defect between the sites in 4H-SiC, at the charge -1", "what_changes": "the partner", "about": "These values are gathered from the members' own records, and the series may have further members that aren't given here. A pair of members is compared in the methods that have both. The methods disagree on it if two put it in opposite orders, each by more than any stated margin, and it's otherwise too close to tell if one is within that margin. Signs are counted likewise. A percentage is null where the mean size is within the margin. Agreement between methods doesn't show that they're right.", "quantities": [{"quantity": "the relaxation volume with the Fermi level tied to the valence band's edge, in Å³", "methods_and_checks": ["Plane-wave PAW DFT, from supercells' stresses, with each method on its own lattice. Against measurements, and as a share of their mean size, HSE06 missed the volumes of 12 dopants in Si, Ge, GaAs and diamond by 20% on average, the pressure shifts of 16 levels in Si, Ge, GaAs and InP by 19%, and the traceless dipoles of 6 defects in Si and diamond by 26%, with every clear sign right. Most of those levels' shifts are largely the band's own. No other host was checked, and so no oxide or nitride."], "members": [{"member": "an interstitial C", "HSE06": 17.0, "DD-r²SCAN": 17.3, "r²SCAN": 17.3}, {"member": "an interstitial F", "HSE06": 13.9, "DD-r²SCAN": 14.0, "r²SCAN": 14.2}, {"member": "an interstitial H", "HSE06": 7.8, "DD-r²SCAN": 7.9, "r²SCAN": 7.9}, {"member": "an interstitial N", "HSE06": 16.6, "DD-r²SCAN": 16.8, "r²SCAN": 16.9}], "agreement": {"margin": 0.7, "all methods": {"on_each_member's_sign": {"agree": 4, "disagree": 0}, "on_each_pair's_order": {"agree": 5, "disagree": 0, "too_close_to_tell": 1}}, "DD-r²SCAN against HSE06": {"on_each_member's_sign": {"agree": 4, "disagree": 0}, "on_each_pair's_order": {"agree": 5, "disagree": 0, "too_close_to_tell": 1}, "mean_difference": 0.175, "mean_absolute_difference_as_percent_of_the_mean_size": 1.3, "mean_absolute_difference_in_changes_between_members_as_percent_of_their_mean_size": 2.3}, "r²SCAN against HSE06": {"on_each_member's_sign": {"agree": 4, "disagree": 0}, "on_each_pair's_order": {"agree": 5, "disagree": 0, "too_close_to_tell": 1}, "mean_difference": 0.25, "mean_absolute_difference_as_percent_of_the_mean_size": 1.8, "mean_absolute_difference_in_changes_between_members_as_percent_of_their_mean_size": 2.0}}}]}